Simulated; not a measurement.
{"formula": "LaZnIn3", "space_group": "I-4m2", "property": "relaxed structure and formation energy", "method": {"name": "r²SCAN", "program": "dft", "known_error": "On alloys and other crystals with few anions or none in our tests, it missed measured formation enthalpies by 0.05 eV per atom and volumes by 1.5% on average. Its competing phases and elements may have used any of our builds. Put on one zero, their energies agreed within 0.13 meV per atom in nine of ten, but about one magnetic run in fifty ended in another state."}, "notes": ["A learned potential took the relaxation's first steps, and DFT finished it. No distortion of lower symmetry was looked for, except any that an order of spins or orbitals brings, so the crystal may be unstable against one.", "The hull is built from a list of measured and predicted phases of these elements, in the same method. Most of those were relaxed by a learned potential and then loosely by DFT, which in a few left the potential's cell as it was.", "The states at the Fermi level are averaged over about 0.1 eV.", "A label such as In1 counts that element's sites, in the structure's order.", "The formation energy is relative to double hcp La, hcp Zn and tetragonal In.", "Our list of phases has no other structure of this formula, so none was compared."], "values": {"formation_energy_eV_per_atom": -0.397, "energy_above_hull_meV_per_atom": 102, "cohesive_energy_eV_per_atom": 2.92, "band_gap_eV": 0.0, "states_at_fermi_level_per_eV_per_atom": 0.28, "unenhanced_sommerfeld_coefficient_mJ_per_K2_per_mol_of_atoms": 0.66, "density_g_per_cm3": 7.16, "volume_Å3_per_atom": 25.44, "magnetic_order": "none", "dimensions_of_bonding": 3, "is_polar": false, "nearest_neighbours_Å": {"In–In": 2.73, "Zn–In": 2.81, "La–In": 3.57}, "neighbours": {"La": "12 In (8 at 3.57 and 4 at 3.74 Å) and 4 Zn at 3.74 Å", "Zn": "8 In (4 at 2.81 and 4 at 3.30 Å) and 4 La at 3.74 Å [distorted cuboctahedron]", "In1": "4 In at 2.81 Å, 4 Zn at 3.30 Å and 4 La at 3.74 Å [distorted cuboctahedron]", "In2": "3 In (1 at 2.73 and 2 at 2.81 Å), 2 Zn at 2.81 Å and 4 La at 3.57 Å"}, "lowest_mixture_of_other_formulas": [{"formula": "LaZn2In2", "space_group": "I4/mmm", "share_of_atoms": 0.5, "formation_energy_eV_per_atom": -0.514, "structure_is_by_analogy": true}, {"formula": "LaIn3", "space_group": "P6_3/mmc", "share_of_atoms": 0.267, "formation_energy_eV_per_atom": -0.598, "structure_is_by_analogy": true}, {"formula": "LaIn6", "space_group": "P4/nbm", "share_of_atoms": 0.233, "formation_energy_eV_per_atom": -0.353, "structure_is_by_analogy": true}], "energy_above_that_mixture_meV_per_atom": 102}, "structure": {"cell": {"a": 4.661, "c": 11.706}, "sites": [["La", "2a", 0, 0, 0], ["Zn", "2c", 0, 0.5, 0.25], ["In", "2d", 0, 0.5, 0.75], ["In", "4e", 0, 0, 0.3833]], "relaxed_in": "r²SCAN", "before_relaxation": {"source": "a guess, made by putting other elements into a known structure and scaling its cell", "space_group": "I-4m2", "cell": {"a": 4.662, "c": 12.208}, "sites": [["La", "2a", 0, 0, 0], ["Zn", "2c", 0, 0.5, 0.25], ["In", "2d", 0, 0.5, 0.75], ["In", "4e", 0, 0, 0.3859]]}}, "notes_on_the_results": {"notes": ["No lower state came from starting with parallel or opposed spins.", "Its electrons could fill whole bands, but these overlap the next by at least 0.85 eV."]}, "run_times": {"relaxation_and_ground_state": ["The learned potential PET-MAD, first guess at the structure, which DFT may not use (5 atoms): 17 s on 4 vCPUs (AMD EPYC).", "r²SCAN single point, 10 runs: from 6 s (5 atoms, 256 k-points, light settings) to 38 s (10 atoms, 128 k-points, spin-polarised, light settings) on 4 vCPUs, summing to 2.9 min.", "r²SCAN single point (10 atoms, 144 k-points, spin-polarised, light settings): 16 s on 16 vCPUs (Intel Xeon).", "r²SCAN relaxation (5 atoms, 288 k-points, 6 steps): 31 s on 4 vCPUs (Intel Xeon).", "r²SCAN relaxation (5 atoms, 864 k-points, 4 steps): 7 s on 16 vCPUs (AMD EPYC).", "r²SCAN single point with band energies (5 atoms, 400 k-points, bands at 153 k-points): 29 s on 4 vCPUs (Intel Xeon).", "Together these used 23 vCPU-minutes."]}}